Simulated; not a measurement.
{"series": "Single impacts of Ar at 25 eV on bare TiN(100), after adding 8.4 O per nm², along the normal", "what_changes": "the aim", "about": "These values are gathered from the members' own records, and the series may have further members that aren't given here. A pair of members is compared in the methods that have both. The methods disagree on it if two put it in opposite orders, each by more than any stated margin, and it's otherwise too close to tell if one is within that margin. Signs are counted likewise. A percentage is null where the mean size is within the margin. Agreement between methods doesn't show that they're right.", "quantities": [{"quantity": "the share of its energy that the projectile takes away, in %", "methods_and_checks": ["Each value is from one trajectory of a neutral atom into a slab at rest, by Born–Oppenheimer dynamics in VASP in the functional that is named. It hasn't been checked against measurements. The periodic cells are small, which can change what leaves and the damage. Such cells were tested against much larger ones with Ar, on a learned potential. Where either cell lost an atom off its top, both lost as many in about 70%. The counts of broken bonds differed by 28% of their mean. Bonds are judged by distance."], "members": [{"member": "a point 0.1 Å from the highest Ti atom", "note": "In r²SCAN: The Ar is reflected, and keeps 2.61 eV (10.5% of its energy). Nothing else leaves within 285 fs. Once relaxed, atoms of the slab that have moved by over 1 Å: 1 Ti (it began level with the host's top). The furthest move is 1.47 Å. Bonds between its remaining atoms that are broken: 2 Ti–O. New ones: 1 Ti–N (1.94 Å).", "r²SCAN": 10.5}, {"member": "point 1 of an evenly scattered sequence", "note": "In r²SCAN: The Ar is reflected, and keeps 1.32 eV (5.3% of its energy). Nothing else leaves within 393 fs. Once relaxed, atoms of the slab that have moved by over 1 Å: 2 N (the deepest began 2.0 Å beneath the host's top), of which 1 took a like atom's place. The furthest move is 2.98 Å. Bonds between its remaining atoms that are broken: 3 Ti–N. New ones: 3 Ti–N and 1 N–N (1.42 to 2.10 Å).", "r²SCAN": 5.3}]}, {"quantity": "the projectile's greatest depth beneath the host's highest atom, in Å", "methods_and_checks": ["Each value is from one trajectory of a neutral atom into a slab at rest, by Born–Oppenheimer dynamics in VASP in the functional that is named. It hasn't been checked against measurements."], "members": [{"member": "a point 0.1 Å from the highest Ti atom", "r²SCAN": -1.31}, {"member": "point 1 of an evenly scattered sequence", "r²SCAN": 1.09}]}, {"quantity": "the greatest kinetic energy of any of the slab's atoms, in eV", "methods_and_checks": ["Each value is from one trajectory of a neutral atom into a slab at rest, by Born–Oppenheimer dynamics in VASP in the functional that is named. It hasn't been checked against measurements."], "members": [{"member": "a point 0.1 Å from the highest Ti atom", "r²SCAN": 14.21}, {"member": "point 1 of an evenly scattered sequence", "r²SCAN": 7.85}]}, {"quantity": "the potential energy at the step with the greatest force on the projectile, in eV", "methods_and_checks": ["Single points in VASP on structures from one r²SCAN trajectory for each member, counted from the slab at rest and the projectile far away. All the methods share those structures, and what an impact leaves is partly chance, so their agreement doesn't make a jump between members a trend. No such energy has been checked against a measurement."], "members": [{"member": "a point 0.1 Å from the highest Ti atom", "r²SCAN": 15.39, "r²SCAN+rVV10": 15.23, "PBEsol": 14.63, "RPBE": 15.99}, {"member": "point 1 of an evenly scattered sequence", "r²SCAN": 14.59, "r²SCAN+rVV10": 14.35, "PBEsol": 13.59, "RPBE": 15.36}], "agreement": {"margin": 0.2, "all methods": {"on_each_member's_sign": {"agree": 2, "disagree": 0}, "on_each_pair's_order": {"agree": 1, "disagree": 0}}, "r²SCAN+rVV10 against r²SCAN": {"on_each_member's_sign": {"agree": 2, "disagree": 0}, "on_each_pair's_order": {"agree": 1, "disagree": 0}, "mean_difference": -0.2, "mean_absolute_difference_as_percent_of_the_mean_size": 1.3, "mean_absolute_difference_in_changes_between_members_as_percent_of_their_mean_size": 10.0}, "PBEsol against r²SCAN": {"on_each_member's_sign": {"agree": 2, "disagree": 0}, "on_each_pair's_order": {"agree": 1, "disagree": 0}, "mean_difference": -0.88, "mean_absolute_difference_as_percent_of_the_mean_size": 5.9, "mean_absolute_difference_in_changes_between_members_as_percent_of_their_mean_size": 30.0}, "RPBE against r²SCAN": {"on_each_member's_sign": {"agree": 2, "disagree": 0}, "on_each_pair's_order": {"agree": 1, "disagree": 0}, "mean_difference": 0.685, "mean_absolute_difference_as_percent_of_the_mean_size": 4.6, "mean_absolute_difference_in_changes_between_members_as_percent_of_their_mean_size": 21.2}}}, {"quantity": "the lasting energy of the relaxed slab and of all that left it, in eV", "methods_and_checks": ["Single points in VASP on structures from one r²SCAN trajectory for each member, counted from the slab at rest and the projectile far away. All the methods share those structures, and what an impact leaves is partly chance, so their agreement doesn't make a jump between members a trend. No such energy has been checked against a measurement. The periodic cells are small, which can change what leaves and the damage. Such cells were tested against much larger ones with Ar, on a learned potential. Where either cell lost an atom off its top, both lost as many in about 70%. The counts of broken bonds differed by 28% of their mean. Bonds are judged by distance."], "members": [{"member": "a point 0.1 Å from the highest Ti atom", "note": "One k-point couples the damage to its periodic images, so each method's value includes +0.00 eV, by which a shifted 2×2 mesh changes r²SCAN's on the same structures.", "r²SCAN": 0.97, "r²SCAN+rVV10": 0.98, "PBEsol": 1.02, "RPBE": 0.81}, {"member": "point 1 of an evenly scattered sequence", "note": "One k-point couples the damage to its periodic images, so each method's value includes +0.01 eV, by which a shifted 2×2 mesh changes r²SCAN's on the same structures.", "r²SCAN": 3.19, "r²SCAN+rVV10": 3.23, "PBEsol": 2.58, "RPBE": 2.7}], "agreement": {"margin": 0.3, "all methods": {"on_each_member's_sign": {"agree": 2, "disagree": 0}, "on_each_pair's_order": {"agree": 1, "disagree": 0}}, "r²SCAN+rVV10 against r²SCAN": {"on_each_member's_sign": {"agree": 2, "disagree": 0}, "on_each_pair's_order": {"agree": 1, "disagree": 0}, "mean_difference": 0.025, "mean_absolute_difference_as_percent_of_the_mean_size": 1.2, "mean_absolute_difference_in_changes_between_members_as_percent_of_their_mean_size": 1.4}, "PBEsol against r²SCAN": {"on_each_member's_sign": {"agree": 2, "disagree": 0}, "on_each_pair's_order": {"agree": 1, "disagree": 0}, "mean_difference": -0.28, "mean_absolute_difference_as_percent_of_the_mean_size": 15.9, "mean_absolute_difference_in_changes_between_members_as_percent_of_their_mean_size": 29.7}, "RPBE against r²SCAN": {"on_each_member's_sign": {"agree": 2, "disagree": 0}, "on_each_pair's_order": {"agree": 1, "disagree": 0}, "mean_difference": -0.325, "mean_absolute_difference_as_percent_of_the_mean_size": 15.6, "mean_absolute_difference_in_changes_between_members_as_percent_of_their_mean_size": 14.9}}}]}